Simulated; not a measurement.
{"formula": "Mn2Ga9", "space_group": "P2_1/c", "property": "orbital make-up of the electronic states", "method": {"name": "r²SCAN, with Löwdin's projections of the states", "program": "our DFT code", "known_error": "In our tests on 61 crystals, our DFT code and VASP agreed within 0.05 eV on a centre and 1 point on a share nine times in ten, but another choice of orbitals often changes a share by 10 to 60% of itself, and typically moves a centre by 0.1 eV, or by 0.3 for an early metal's d and 0.7 for a metal's p."}, "notes": ["Our DFT code projects the states on free atoms' orbitals, made orthogonal by Löwdin's method, and our own script averages over energy, so counts and shares are approximate.", "A shell's centre is the mean energy of the middle 80% of its filled states, over all its element's atoms, and its marks are the means around their 10% and 90% points. Its count includes its share of the bonds, so a formally empty shell has one too.", "Energies are from the Fermi level, and states are counted down to −12 eV, or −17 for Ga 4s and Ga 4p. A shell may have gaps between its marks, so its centre is a mean and needn't be a level. Weight in a distant band can pull a mark far out, and the centre too.", "Densities of states are of both spins, and are converged to about 5%, except beside narrow peaks and in dips. Those at the Fermi level are averaged over about 0.1 eV, so beside a steep edge they take in its tail.", "The rest of the states lies in shells that aren't named, such as most elements' outer s, or in no orbital, as between the atoms. Most metals' empty p shells aren't projected on, so their neighbours' counts and shares take in part of that weight.", "The remaining notes are on the crystal's structure and ground state.", "r²SCAN can give a metal moments that are too large, or that the real one lacks, and can choose the wrong order."], "caution": "The crystal's structure or ground state is in some doubt; see the notes after the results.", "values": {"filled_shells": {"Mn 3d": {"electrons_per_atom": 5.8, "centre_eV": -2.72, "lower_mark_eV": -4.4, "upper_mark_eV": -0.8}, "Ga 4s": {"electrons_per_atom": 1.1, "centre_eV": -6.21, "lower_mark_eV": -10.0, "upper_mark_eV": -1.8}, "Ga 4p": {"electrons_per_atom": 2.0, "centre_eV": -3.92, "lower_mark_eV": -8.9, "upper_mark_eV": -0.8}}, "states_at_the_fermi_level_per_eV_per_atom": 0.32, "mean_states_per_eV_per_atom_in_ranges_from_the_fermi_level": {"−1.5 to 0 eV": 0.43, "−0.3 to 0 eV": 0.36, "0 to 0.3 eV": 0.37, "0 to 1.5 eV": 0.46}, "shares_at_the_fermi_level_percent": {"Ga 4p": 52, "Mn 3d": 32, "Ga 4s": 12, "the rest": 3}, "states_at_the_fermi_level_per_eV_per_atom_of_its_element": {"Mn 3d": 0.55, "Ga 4s": 0.048, "Ga 4p": 0.2}}, "structure": {"cell": {"a": 6.356, "b": 6.189, "c": 9.591, "beta": 99.2}, "sites": [["Mn", "4e", 0.2489, 0.1384, 0.8451], ["Ga", "2a", 0, 0, 0], ["Ga", "4e", 0.1149, 0.9593, 0.2918], ["Ga", "4e", 0.201, 0.1117, 0.5583], ["Ga", "4e", 0.3875, 0.701, 0.486], ["Ga", "4e", 0.508, 0.1072, 0.2655]], "relaxed_in": "r²SCAN", "starting_structure": "a guess, made by putting other elements into a known structure and scaling its cell"}, "ground_state": {"method": "r²SCAN", "program": "our DFT code", "energy_above_hull_meV_per_atom": 103, "magnetic_order": "antiferromagnetic"}, "notes_on_the_results": {"notes": ["Within 1.5 eV of the Fermi level the density of states, per eV and atom and averaged over about 0.1 eV, is highest (0.63) at the upper end of that range. Within 1.5 eV of the Fermi level it is lowest (0.32) at the Fermi level.", "The remaining notes are on the crystal's structure and ground state.", "The crystal's relaxation moved far from the starting structure."]}, "run_times": {"this_property": ["Our DFT code, r²SCAN single point with density of states (44 atoms, 72 k-points, 462-point k-mesh for the density of states, spin-polarised): 8.3 min on 16 vCPUs (AMD EPYC)."]}}